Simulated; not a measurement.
{"formula": "SrSc2Si3O10", "space_group": "P2_1/m", "property": "orbital make-up of the electronic states", "method": {"name": "r²SCAN, with Löwdin's projections of the states", "program": "our DFT code", "known_error": "In our tests on 61 crystals, our DFT code and VASP agreed within 0.05 eV on a centre and 1 point on a share nine times in ten, but another choice of orbitals often changes a share by 10 to 60% of itself, and typically moves a centre by 0.1 eV, or by 0.3 for an early metal's d and 0.7 for a metal's p."}, "notes": ["Our DFT code projects the states on free atoms' orbitals, made orthogonal by Löwdin's method, and our own script averages over energy, so counts and shares are approximate.", "A shell's centre is the mean energy of the middle 80% of its filled states, over all its element's atoms, and its marks are the means around their 10% and 90% points. Its count includes its share of the bonds, so a formally empty shell has one too.", "What a shell has below the lowest energy that is counted, as in the 2s bands of N, O and F, is left out, so its count can be short.", "Energies are from the valence-band top, and states are counted down to −12 eV. A shell may have gaps between its marks, so its centre is a mean and needn't be a level. Weight in a distant band can pull a mark far out, and the centre too.", "The shares of the highest filled and the lowest empty state are means over any states that are degenerate with them. Those within 0.3 eV can differ, since a flatter band nearby can outweigh that state.", "The rest of the states lies in shells that aren't named, such as most elements' outer s, or in no orbital, as between the atoms. Most metals' empty p shells aren't projected on, so their neighbours' counts and shares take in part of that weight.", "The empty d shell of Sr is projected on for the shares, and not for the counts.", "The d shells of Sr and Sc are wide enough to take in part of the neighbours' states, so their weight in the filled states can be too high.", "The remaining notes are on the crystal's structure and ground state.", "The gap in r²SCAN is typically 20 to 30% too narrow, by our tests."], "structure": {"cell": {"a": 5.24, "b": 11.729, "c": 6.527, "beta": 106.1}, "sites": [["Sr", "2e", 0.2415, 0.25, 0.0029], ["Sc", "4f", 0.1545, 0.6018, 0.6758], ["Si", "2e", 0.4213, 0.25, 0.5288], ["Si", "4f", 0.3034, 0.5524, 0.2006], ["O", "2e", 0.1241, 0.25, 0.3687], ["O", "2e", 0.6509, 0.25, 0.407], ["O", "4f", 0.1167, 0.5389, 0.3632], ["O", "4f", 0.1322, 0.614, 0.9846], ["O", "4f", 0.4481, 0.141, 0.6884], ["O", "4f", 0.4517, 0.0655, 0.1818]], "relaxed_in": "r²SCAN", "starting_structure": "a guess, made by putting other elements into another crystal's structure, and relaxing or resizing it with learned potentials"}, "values": {"filled_shells": {"Sc 3d": {"electrons_per_atom": 1.1, "centre_eV": -2.76, "lower_mark_eV": -5.0, "upper_mark_eV": -0.9}, "Si 3p": {"electrons_per_atom": 0.9, "centre_eV": -4.12, "lower_mark_eV": -6.2, "upper_mark_eV": -2.1}, "O 2p": {"electrons_per_atom": 5.1, "centre_eV": -2.42, "lower_mark_eV": -5.3, "upper_mark_eV": -0.5}}, "shares_within_0.3_eV_of_the_valence_band_top_percent": {"O 2p": 95, "Sc 3d": 2, "Si 3p": 1, "Sr 4d": 1, "the rest": 2}, "shares_within_0.3_eV_of_the_conduction_band_bottom_percent": {"Sc 3d": 87, "O 2p": 6, "Sr 4d": 2, "Si 3p": 1, "the rest": 4}, "shares_of_the_highest_filled_state_percent": {"O 2p": 97, "Sc 3d": 1, "Si 3p": 1, "Sr 4d": 1, "the rest": 1}, "shares_of_the_lowest_empty_state_percent": {"Sc 3d": 82, "O 2p": 7, "Si 3p": 3, "Sr 4d": 1, "the rest": 7}}, "ground_state": {"method": "r²SCAN", "program": "our DFT code", "energy_above_hull_meV_per_atom": 0, "magnetic_order": "none"}, "run_times": {"this_property": ["Our DFT code, r²SCAN single point with density of states, 2 runs (32 atoms, 60 k-points, 495-point k-mesh for the density of states): 64 to 76 s each on 16 vCPUs (AMD EPYC).", "Of these, the runs added for the analysis of the shells (methods run: r²SCAN) used 17 vCPU-minutes.", "Of these, the runs added for the analysis of the band edges (methods run: r²SCAN) used 20 vCPU-minutes.", "A calculation may also rest on runs that weren't added for it."]}}